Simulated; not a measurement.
{"formula": "Na5BaTaP4", "space_group": "Cc", "property": "orbital make-up of the electronic states", "method": {"name": "r²SCAN+rVV10, with Löwdin's projections of the states", "program": "our DFT code", "known_error": "In our tests on 61 crystals, our DFT code and VASP agreed within 0.05 eV on a centre and 1 point on a share nine times in ten, but another choice of orbitals often changes a share by 10 to 60% of itself, and typically moves a centre by 0.1 eV, or by 0.3 for an early metal's d and 0.7 for a metal's p."}, "notes": ["Our DFT code projects the states on free atoms' orbitals, made orthogonal by Löwdin's method, and our own script averages over energy, so counts and shares are approximate.", "A shell's centre is the mean energy of the middle 80% of its filled states, over all its element's atoms, and its marks are the means around their 10% and 90% points. Its count includes its share of the bonds, so a formally empty shell has one too.", "Energies are from the valence-band top, and states are counted down to −17 eV. A shell may have gaps between its marks, so its centre is a mean and needn't be a level. Weight in a distant band can pull a mark far out, and the centre too.", "The shares of the highest filled and the lowest empty state are means over any states that are degenerate with them. Those within 0.3 eV can differ, since a flatter band nearby can outweigh that state.", "The rest of the states lies in shells that aren't named, such as most elements' outer s, or in no orbital, as between the atoms. Most metals' empty p shells aren't projected on, so their neighbours' counts and shares take in part of that weight.", "The empty d shell of Ba is projected on for the shares, and not for the counts.", "The d shell of Ba is wide enough to take in part of the neighbours' states, so its weight in the filled states can be too high.", "These states are calculated without spin–orbit coupling, which would split Ba 5p and Ta 5d.", "The remaining notes are on the crystal's structure and ground state.", "The gap in r²SCAN+rVV10 is typically 20 to 30% too narrow, by our tests."], "values": {"filled_shells": {"Ba 5p": {"electrons_per_atom": 6.0, "centre_eV": -12.78, "lower_mark_eV": -12.9, "upper_mark_eV": -11.7}, "Ta 5d": {"electrons_per_atom": 3.9, "centre_eV": null, "lower_mark_eV": null, "upper_mark_eV": -1.4}, "P 3p": {"electrons_per_atom": 4.4, "centre_eV": -1.39, "lower_mark_eV": -2.6, "upper_mark_eV": -0.2}}, "shares_within_0.3_eV_of_the_valence_band_top_percent": {"P 3p": 90, "Ba 5d": 4, "Ta 5d": 1, "the rest": 5}, "shares_within_0.3_eV_of_the_conduction_band_bottom_percent": {"Ba 5d": 41, "Ta 5d": 28, "P 3p": 12, "the rest": 19}, "shares_of_the_highest_filled_state_percent": {"P 3p": 92, "Ba 5d": 2, "Ta 5d": 1, "the rest": 5}, "shares_of_the_lowest_empty_state_percent": {"Ba 5d": 47, "Ta 5d": 24, "P 3p": 11, "the rest": 18}}, "structure": {"cell": {"a": 9.385, "b": 16.021, "c": 7.536, "beta": 90.95}, "sites": [["Na", "4a", 0, 0.0303, 0], ["Na", "4a", 0.0152, 0.3628, 0.6571], ["Na", "4a", 0.2295, 0.4321, 0.1684], ["Na", "4a", 0.2907, 0.0701, 0.6555], ["Na", "4a", 0.3045, 0.2705, 0.4906], ["Ba", "4a", 0.2066, 0.2324, 0.9868], ["Ta", "4a", 0.0122, 0.1637, 0.3851], ["P", "4a", 0.0109, 0.3077, 0.2865], ["P", "4a", 0.2218, 0.0946, 0.2892], ["P", "4a", 0.3011, 0.404, 0.7765], ["P", "4a", 0.4989, 0.3365, 0.2001]], "relaxed_in": "r²SCAN+rVV10", "starting_structure": "a guess, made by putting other elements into another crystal's structure, and relaxing or resizing it with learned potentials"}, "ground_state": {"method": "r²SCAN+rVV10", "program": "our DFT code", "energy_above_hull_meV_per_atom": 21, "magnetic_order": "none"}, "notes_on_the_results": {"notes": ["Part of Ta 5d lies far down, among the s bands, which pull its lower mark down to −6.5 eV, and can pull its centre too, which comes out at −2.17 eV, so neither is given as a value.", "The highest energy at which Ba 5p holds most of the states is −12.68 eV, and the next band begins 2.95 eV above that."]}, "run_times": {"this_property": ["Our DFT code, r²SCAN+rVV10 single point with density of states, 2 runs (22 atoms, 36 k-points, 392-point k-mesh for the density of states): 3.4 to 3.5 min each on 16 vCPUs (Intel Xeon).", "Of these, the runs added for the analysis of the shells (methods run: r²SCAN+rVV10) used 55 vCPU-minutes.", "Of these, the runs added for the analysis of the band edges (methods run: r²SCAN+rVV10) used 56 vCPU-minutes.", "A calculation may also rest on runs that weren't added for it."]}}